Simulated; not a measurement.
{"what": "One Ar atom of 25 eV hits Ge(100)-(2×1), with one Cl on each dimer atom, along the normal, as an ion from a plasma would", "aimed_at": "point 2 of an evenly scattered sequence", "series": "Other records change one of the energy, the projectile, the angle, the aim and the surface.", "method": "Born–Oppenheimer dynamics on r²SCAN forces from plane-wave PAW DFT in VASP, at a cutoff of 400 eV, with the PAW files Ge_d, H_GW, Cl_h and Ar_GW, the Γ point, Gaussian smearing of 0.08 eV and no dipole correction. Our script moved the atoms by velocity Verlet, with a varying time step. The slab was relaxed in r²SCAN, to forces of 0.04 eV/Å, and starts at rest, with no thermal or zero-point motion. The Ar arrives as a neutral atom with 25 eV far from the surface, and stands for an ion that has been neutralised on its way in. The atoms at the slab's back are on weak springs, with friction and a mass of at least 16 daltons, so that they take up the shock as a deep solid would. Atoms over 6.4 Å to the side of the first contact have a weaker friction, which takes up what would have spread sideways, unless the projectile has touched them or they're off their sites. Spin-polarised states are tried as atoms come loose. They're also tried every 70 steps while a bond is broken. If a trial's state is lower, and the atom or group that gains the moment is loose, that gets the difference back as motion, having been pulled back by too high a state. Otherwise the difference is lost. Whatever comes clear of the slab is taken out of the cell, and its energy is corrected for the rest of its way by calculating it and the slab apart. The run ends 60 fs after the last atom had 1 eV or was on its way out, or at a limit of time or steps. It goes on for up to 510 fs after the hardest collision while a halogen, or a projectile heavier than He, is driven in and most of the energy is potential, since it may then rebound. If a bond has changed, an atom other than H is over 2 Å from its place, or the slab has gained or lost an atom, it's then relaxed with its back held, which is a sudden quench.", "surface": "The slab was cut from the bulk crystal, with 7 atomic layers and an H-capped back. The lowest 2 layers and their H are held. For this impact it was repeated sideways, to 2 times the area and thickened by 2.8 Å of its crystal. The cell is Ge₁₄₄Cl₁₆H₃₂, over 256 Å², and 14.1 Å thick. Here only 64 atoms count as its back, and the rest are free.", "known_errors": "This is one trajectory, and no yield or mean. The first collision changes smoothly with the aim and the energy, but what leaves and what damage stays can change wholly with a shift of a few tenths of an Å, as a real surface's vibrations would bring. The surface is undamaged, where one under a plasma is soon disordered. The electrons stay in their ground state, so an ion's neutralisation energy and any heating of the electrons are left out. Along the part of its path that lies no more than 1 Å outside the slab, Lindhard and Scharff's formula puts the projectile's loss to them at 2.5 eV (10% of its energy), which is only a rough guide for so slow an atom. The usual cells' sizes and frictions were tested with the learned potential NEP89 and a ZBL repulsion, on 780 impacts of Ar at 25 to 75 eV on 13 surfaces, against cells of about 800 to 1,500 atoms, which for the amorphous ones were wider but no deeper. The projectile's fate was the same in 97%, and the energy that it kept differed by a mean 0.4% of the impact's. Where either cell lost an atom off its top, both lost as many in about 70%. The counts of broken bonds differed by 28% of their mean. This sort of impact hasn't been checked against measurements.", "depths": "Depths count down from the host's top, which is the highest atom of its own elements in the slab at rest, outside any loose molecule, and are negative above that. Bonds are judged by distance.", "first_atoms_near_the_line_of_flight_in_r²SCAN": [{"atom": "Ge", "depth_Å": 2.56, "off_the_line_by_Å": 0.71, "bonded_to": "4 Ge", "its_shortest_bond_Å": 2.46}, {"atom": "Ge", "depth_Å": 4.01, "off_the_line_by_Å": 1.29, "bonded_to": "4 Ge", "its_shortest_bond_Å": 2.47}, {"atom": "Ge", "depth_Å": 8.34, "off_the_line_by_Å": 0.71, "bonded_to": "4 Ge", "its_shortest_bond_Å": 2.44}, {"atom": "Ge", "depth_Å": 9.73, "off_the_line_by_Å": 1.29, "bonded_to": "4 Ge", "its_shortest_bond_Å": 2.44}], "outcome_in_r²SCAN": "The Ar is reflected, and keeps 3.25 eV (13.0% of its energy). Nothing else leaves within 495 fs. Once relaxed, atoms of the slab that have moved by over 1 Å: 2 Ge (the deepest began 4.0 Å beneath the host's top). The furthest move is 2.15 Å. Bonds between its remaining atoms that are broken: 4 Ge–Ge. New ones: 4 Ge–Ge (2.48 to 2.49 Å).", "the_trajectory_in_r²SCAN": {"fs": 495, "steps": 197, "the_projectile's_greatest_depth_Å": 1.19, "its_closest_approaches_Å": {"Cl": 2.46, "Ge": 1.58}, "falls_to_a_lower_electronic_state": ["0.13 eV at 118 fs", "0.09 eV at 330 fs"], "what_came_clear": [{"what": "Ar", "through": "the top", "clear_after_fs": 243, "kinetic_energy_far_away_eV": 3.25, "degrees_from_the_normal": 10, "turned_by_degrees": 170, "cost_of_the_rest_of_its_way_when_taken_out_eV": 0.02}], "greatest_kinetic_energy_of_one_of_the_slab's_atoms_eV": {"Ge": {"in_the_trajectory": 11.7, "from_a_head-on_collision_of_two_free_atoms": 22.89}, "Cl": {"in_the_trajectory": 0.42, "from_a_head-on_collision_of_two_free_atoms": 24.91}}, "where_the_energy_is_at_the_end_eV": {"the_motion_of_all_that_left": 3.25, "the_motion_of_all_that_stayed": 6.5, "potential_energy": 10.92, "taken_up_by_friction": 4.32, "lost_in_changes_of_electronic_state": 0.22, "lost_by_the_total's_error": -0.21}, "some_steps": {"columns": ["fs", "the projectile's depth, Å", "its kinetic energy, eV", "its nearest atom, Å", "the slab's kinetic energy, eV", "the potential energy, eV"], "rows": [[1.2, -4.85, 25.03, "Cl 3.69", 0.0, -0.03], [7.1, -4.2, 24.97, "Cl 3.22", 0.0, 0.04], [13.0, -3.55, 24.57, "Cl 2.83", 0.0, 0.43], [19.0, -2.9, 23.57, "Cl 2.55", 0.04, 1.41], [25.2, -2.25, 22.61, "Cl 2.46", 0.23, 2.19], [31.4, -1.61, 22.83, "Cl 2.57", 0.59, 1.61], [37.6, -0.96, 23.32, "Cl 2.87", 0.82, 0.89], [43.7, -0.32, 22.45, "Ge 2.64", 0.89, 1.7], [61.6, 1.13, 2.28, "Ge 1.58", 5.22, 17.67], [120.4, -0.55, 3.07, "Ge 3.38", 11.17, 10.77], [174.4, -2.6, 3.12, "Cl 3.25", 5.68, 15.98], [228.4, -4.69, 3.27, "Cl 3.81", 3.81, 16.48], [270.4, null, null, null, 6.67, 13.11], [480.4, null, null, null, 7.02, 10.51]]}}, "the_hardest_collision": {"about": "The step with the greatest force on the projectile, before anything had left. Its potential energy counts from the slab at rest and the projectile far away, and is a single point in each method on r²SCAN's structures. ", "fs": 61.6, "depth_Å": 1.13, "nearest_atom": "Ge", "distance_Å": 1.58, "r²SCAN_force_eV_per_Å": 39.8, "the_projectile's_kinetic_energy_eV": 2.28, "potential_energy_eV": {"r²SCAN": 17.67, "r²SCAN+rVV10": 17.43, "PBEsol": 16.62, "RPBE": 18.32}, "the_methods'_spread": "1.70 eV, which is 7% of the impact's energy"}, "afterwards": {"about": "The slab was relaxed in r²SCAN to forces of 0.04 eV/Å, which can leave a few tenths of an eV of strain. The lasting energy is that of this slab, and of each atom or group that was taken out, relaxed and at rest, over the untouched slab's and the free projectile's. The other methods' are single points on r²SCAN's structures. One k-point couples the damage to its periodic images, so each method's value includes +0.36 eV, by which a shifted 2×2 mesh changes r²SCAN's on the same structures.", "lasting_energy_eV (negative is downhill)": {"r²SCAN": 2.12, "r²SCAN+rVV10": 2.14, "PBEsol": 1.88, "RPBE": 1.8}, "methods_on_its_sign": "they agree", "starting_places_with_no_like_atom_within_1_Å": "2 Ge", "the_furthest_moves_of_over_1_Å": ["Ge from -0.92 -0.91 -4.01 to -0.42 -0.46 -1.96", "Ge from 0.50 0.51 -2.56 to -0.13 -0.17 -4.30"]}, "starting_structure": {"about": "36 atoms at and beneath the first contact, relaxed in r²SCAN. All places are in Cartesian Å, with x and y from the aim, and z from the host's top. The line of flight crosses x = y = 0 at z = 4.02.", "cell": [[11.313, 11.313, 0.0], [-11.313, 11.313, 0.0], [0.0, 0.0, 28.1]], "r²SCAN_gap_on_these_k-points_eV": 1.06, "atoms": ["Cl 0.50 -2.32 2.03", "Cl -2.33 0.51 2.03", "Cl 3.33 0.50 2.03", "Cl 0.50 3.34 2.03", "Cl -5.16 -2.32 2.03", "Cl -2.32 -5.16 2.03", "Ge 1.02 -2.84 0.00", "Ge -2.85 1.02 0.00", "Ge 3.85 -0.02 0.00", "Ge -0.02 3.85 0.00", "Ge 2.81 -4.63 0.00", "Ge -4.64 2.81 0.00", "Ge 5.64 -1.80 0.00", "Ge -1.81 5.64 0.00", "Ge -1.81 -5.67 0.00", "Ge -5.68 -1.80 0.00", "Ge 1.97 -0.97 -1.25", "Ge -0.98 1.98 -1.25", "Ge -0.85 -3.80 -1.25", "Ge -3.81 -0.85 -1.25", "Ge 4.80 1.86 -1.25", "Ge 1.85 4.81 -1.25", "Ge 4.68 -3.67 -1.25", "Ge 0.50 0.51 -2.56", "Ge -2.33 -2.32 -2.56", "Ge 3.33 3.34 -2.56", "Ge 3.33 -2.32 -2.79", "Ge -2.33 3.34 -2.80", "Ge 0.50 -5.15 -2.79", "Ge -5.16 0.51 -2.79", "Ge -0.92 -0.91 -4.01", "Ge 1.91 1.92 -4.01", "Ge 1.92 -3.74 -4.17", "Ge -3.74 1.92 -4.17", "Ge 0.48 -2.30 -5.50", "Ge -2.30 0.48 -5.51"]}, "run_times": ["r²SCAN relaxation in VASP (192 atoms): 2,126 s on 32 vCPUs (Intel Xeon).", "single points of a free atom or molecule in VASP, in several spin states (r²SCAN) (1 atoms): 32 s on 16 vCPUs (AMD EPYC).", "a leg of a r²SCAN trajectory in VASP, 9 runs (193 atoms): 6,467 to 16,308 s each on 32 vCPUs (AMD EPYC, Intel Xeon).", "r²SCAN relaxation in VASP, after an impact (192 atoms): 5,645 s on 32 vCPUs (Intel Xeon).", "single points in VASP (r²SCAN, r²SCAN+rVV10, PBEsol, RPBE), 3 runs (192 to 193 atoms): 1,180 to 1,775 s each on 32 vCPUs (AMD EPYC, Intel Xeon).", "single points of a free atom or molecule in VASP, in several spin states (r²SCAN, r²SCAN+rVV10, PBEsol, RPBE) (1 atoms): 54 s on 16 vCPUs (AMD EPYC).", "single point in VASP (r²SCAN), 2 runs (192 atoms): 1,880 to 2,332 s each on 32 vCPUs (Intel Xeon).", "r²SCAN single point in VASP, with Bader's charges by critic2 (192 atoms): 836 s on 32 vCPUs (AMD EPYC)."]}